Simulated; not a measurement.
{"material": "P-62m Pd₂Ge(10-11) on P4₂/mnm MnF₂(110)", "family": "metals on semiconductors and insulators", "design": {"substrate": "MnF2", "film": "Pd2Ge", "fit": 1}, "method": "One abrupt interface between two stoichiometric slabs in vacuum, at 0 K, with the film strained to the substrate. Indices are on the axes of each space group's standard setting. Each crystal was relaxed beforehand in r²SCAN+rVV10 in VASP. The learned potential PET-MAD ranked its faces and endings, and with D3 chose the arrangement, and but for magnetic metals and some other magnets set the film's thinning and inner displacements and each slab's far face, which DFT holds as they are. r²SCAN+rVV10 in our DFT code (PAW, 480 eV, dipole correction) relaxed up to 6 Å on each side of the interface, and the same atoms of each slab alone, for up to three pairs of endings. The values are those of the pair with the highest work of separation less the cost of its two cuts, which is the potential's less what the bare slabs gain in DFT. Band edges are those of the unstrained bulk crystals in HSE06, plus any spin–orbit shift from r²SCAN in VASP, lined up by the atoms' potentials in each slab's middle, and followed to the interface along any field there.", "check_against_measurements": {"summary": "The barriers were compared with published measurements on 249 pairs, whatever face was measured and with a pair's two barriers related by its measured gap, and were 0.45 eV off for electrons and 0.53 for holes (root mean square), with the largest misses on wide gaps. Their differences between two substrates under one metal beat predicting none, though for electrons only narrowly without the gaps of over 5 eV, but those between two metals on one substrate didn't: they were 0.44 eV off against 0.38, though 70% of those measured at 0.2 eV or more had the right sign. The works were compared with those of 62 pairs, mostly from liquid drops on ceramics or glass and then raised by 28% (the median by which the solid metals' calculated surface energies exceed their liquids' measured surface tensions), and were 0.76 J/m² too high on average, most of all on nitrides, SiC and diamond, and their differences were worse than predicting none (1.04 against 0.54 J/m²). The dipole is unchecked. Where two metals' barriers were calculated to differ by 0.65 eV or more, the measured difference was typically a third of that, so a ranking of metals is the calculation's, and may not hold in real contacts. The 25 electron barriers that were calculated at 0.6 eV or less, with 1.5 eV or more for holes, were 0.5 eV too low on average. About a fifth of the library was added after this comparison: most of its magnets, ordered alloys and semimetals, every crystal of over 24 atoms, and those with Pr, Nd or a noble gas. Eleven electron barriers with those metals, seven of them Cr's, were then 0.77 eV off, or 0.43 without Cr on BN, which was 2.2 eV too low. Three more were stopped unfinished.", "properties": {"electron barrier": {"bar": "missed, with an error in a change of substrate of 0.63 eV, against a bar of 0.40 and 1.31 for predicting no change", "least_change_taken_as_resolved": "0.65 eV"}, "hole barrier": {"bar": "missed, with an error in a change of substrate of 0.80 eV, against a bar of 0.40 and 1.71 for predicting no change", "least_change_taken_as_resolved": "0.8 eV"}}, "failed": {"a barrier's change between two metals on one substrate": "an error of 0.44 eV, against a bar of 0.40 and 0.38 for predicting no change", "work of separation": "an error in a change of 1.04 J/m², against a bar of 0.45 and 0.54 for predicting no change"}}, "known_limit": "Against measurements of liquid metals on crystals with a gap, this method's works of separation did worse than predicting no change. They are those of ideal, clean faces, and can be many times the measured ones, above all on diamond, SiC and nitrides.", "warnings": ["HSE06 can miss a magnet's gap by over 1 eV. It makes those of iron(III)'s and chromium(III)'s oxides too wide, and those of manganese(II)'s compounds too narrow.", "Nothing tests how far the two crystals would react in time, or whether this interface could be grown. Other faces, endings or oxygen contents can give very different values."], "substrate": {"formula": "MnF2", "space_group": "P4_2/mnm", "lattice_lengths_A": [4.835, 4.835, 3.29], "face": "(110)", "cells_in_the_ending": 1, "outer_planes_before_relaxing": "F, Mn₂F₂ at 1.3 Å, F at 2.7 Å", "on_the_relaxed_bare_face": "each element's outermost atom lies at a depth of 0.0 Å for F and 1.2 Å for Mn", "space_group_note": "The group is that without the spins. The cell was relaxed in a magnetic order of lower symmetry.", "hse06_gap_eV": 4.82, "r2scan_rvv10_gap_without_spin_orbit_coupling_eV": 2.88, "spin_orbit_coupling_included": false, "bare_ionisation_energy_eV": 7.58, "bare_electron_affinity_eV": 2.76}, "film": {"formula": "Pd2Ge", "space_group": "P-62m", "lattice_lengths_A": [6.668, 6.668, 3.485], "face": "(10-11)", "cells_in_the_ending": 1, "outer_planes_before_relaxing": "Pd, Pd at 0.3 Å, PdGe at 0.9 Å, PdGe at 1.5 Å", "on_the_relaxed_bare_face": "each element's outermost atom lies at a depth of 0.0 Å for Pd and 0.8 Å for Ge", "note": "The lattice lengths are the unstrained crystal's, and the bare levels the strained film's.", "bare_work_function_eV": 4.56}, "fit": "1 cell of Pd₂Ge(10-11) on 2 of MnF₂(110), with [1-210] along [001], in 45.0 Å² and 108 atoms; the film is strained by +1.4% and −1.3% in the plane and +0.4% along its normal", "values": {"electron_barrier_eV": 2.42, "hole_barrier_eV": 2.4, "work_of_separation_J_per_m2": 0.67, "shortest_distance_across_A": 2.33, "interface_dipole_eV": -0.62}, "standard_errors": {}, "definitions": {"electron_barrier_eV": "The substrate's conduction edge less the Fermi level.", "hole_barrier_eV": "The Fermi level less the substrate's valence edge.", "work_of_separation_J_per_m2": "The energy to part the interface into two relaxed slabs, with the film still strained.", "shortest_distance_across_A": "The shortest distance between an atom of the substrate and one of the film.", "interface_dipole_eV": "How far joining raises the film's levels against the substrate's, from where a common vacuum level puts them."}, "search": ["the learned potential PET-MAD, with D3's dispersion, relaxed 30 placings of 3 pairs of endings, and has a work of separation of 1.02 J/m² for this one", "MnF₂ ends, before relaxing and in one cell of its face, in F, Mn₂F₂ at 1.3 Å, F at 2.7 Å", "Pd₂Ge ends, before relaxing and in one cell of its face, in Pd, Pd at 0.3 Å, PdGe at 0.9 Å, PdGe at 1.5 Å", "the potential has no spin, and was given Zn in place of Mn", "in the search, magnetic MnF₂ kept its bulk's structure throughout"], "other_endings": ["in the same DFT with Pd₂Ge ending in Pd, PdGe at 0.6 Å, PdGe at 1.2 Å, PdGe at 1.8 Å, which ranks 0.08 J/m² behind: electron barrier 2.27 eV, hole barrier 2.55 eV, dipole −0.46 eV and work of separation 0.59 J/m², with a bare work function of 4.57 eV for Pd₂Ge and Ge–F nearest across (its joined cell's furthest atom, of Pd, moved 0.41 Å)", "in the same DFT with Pd₂Ge ending in PdGe, PdGe at 0.7 Å, PdGe at 1.3 Å, Pd at 1.9 Å, which ranks 0.10 J/m² behind: electron barrier 2.34 eV, hole barrier 2.48 eV, dipole −0.48 eV and work of separation 0.62 J/m², with a bare work function of 4.61 eV for Pd₂Ge and Ge–F nearest across (its joined cell's furthest atom, of Ge, moved 0.32 Å)"], "bonding": "shortest distance across 2.33 Å (Pd–F, the film's atom first); contacts within 1.17 times their covalent radii and 0.7 Å of both atoms' shortest: Pd–Mn 4.4 per nm² at 2.81–3.02 Å", "magnetism": ["bulk MnF₂ is antiferromagnetic, with 4.6 µB on Mn, which came lowest from 7 collinear starts in VASP's r²SCAN before it was relaxed, by 15 meV for each magnetic atom; longer and non-collinear orders weren't tried, and the real crystal's may differ", "in our DFT code's spheres, which differ from VASP's, its magnetic atoms nearest the interface have 4.1 to 4.2 µB on Mn, against 4.1 µB on Mn at the bare face; inside the slab they have 4.2 µB on Mn", "MnF₂'s cells are counted as magnetic ones, and its slab's moments needn't cancel", "with spins started as in the bulk, the joined cell has −0.1 µB, and its parts 0.0"], "moments_of_the_structures_atoms_bohr_magnetons": [-0.08, 4.18, -4.19, 0.03, 0.03, -0.02, -0.02, 4.2, -4.2, 0.03, 0.03, -0.03, -0.03, 4.2, -4.2, 0.03, 0.03, -0.03, -0.03, 4.2, -4.2, 0.03, 0.03, -0.03, -0.03, 4.16, -4.19, 0.03, 0.03, -0.03, -0.02, 4.15, -4.18, 0.03, 0.03, -0.07, -0.08, 4.18, -4.19, 0.03, 0.03, -0.02, -0.02, 4.2, -4.2, 0.03, 0.03, -0.03, -0.03, 4.2, -4.2, 0.03, 0.03, -0.03, -0.03, 4.2, -4.2, 0.03, 0.03, -0.03, -0.02, 4.15, -4.19, 0.03, 0.03, -0.02, -0.02, 4.14, -4.13, 0.03, 0.03, -0.07, 0.0, -0.0, -0.0, 0.0, 0.0, 0.0, -0.0, -0.0, -0.0, 0.0, 0.0, -0.0, -0.0, 0.0, 0.0, -0.0, -0.0, 0.0, 0.0, -0.0, 0.0, 0.0, 0.0, 0.0, 0.0, -0.0, -0.0, 0.0, -0.0, -0.0, 0.0, -0.0, -0.0, 0.02, 0.0, 0.03], "structure": {"cell_A": [[-6.579, 0.0, 0.0], [-3.29, -6.838, 0.0], [0.0, 0.0, 46.08]], "symbols": "F Mn Mn F F F F Mn Mn F F F F Mn Mn F F F F Mn Mn F F F F Mn Mn F F F F Mn Mn F F F F Mn Mn F F F F Mn Mn F F F F Mn Mn F F F F Mn Mn F F F F Mn Mn F F F F Mn Mn F F F Pd Pd Ge Pd Ge Ge Pd Pd Pd Pd Pd Ge Pd Ge Ge Pd Pd Pd Pd Pd Ge Pd Ge Ge Pd Pd Pd Pd Pd Ge Pd Ge Ge Pd Pd Pd", "substrate_atoms": 72, "positions_from_the_learned_potential_A": [[-3.29, 0.0, 7.05], [-6.58, -3.42, 8.39], [-1.64, 0.0, 8.39], [-4.93, -4.76, 8.39], [-4.93, -2.08, 8.39], [-3.29, 0.0, 9.73], [-6.58, -3.42, 10.47], [-3.29, 0.0, 11.81], [-4.93, -3.42, 11.81], [-4.93, -1.34, 11.81], [-4.93, -5.5, 11.81], [-6.58, -3.42, 13.15], [-3.29, 0.0, 13.89], [-6.58, -3.42, 15.23], [-1.64, 0.0, 15.23], [-4.93, -4.76, 15.23], [-4.93, -2.08, 15.23], [-3.29, 0.0, 16.57], [-6.58, -3.42, 17.31], [-3.29, 0.0, 18.65], [-4.93, -3.42, 18.65], [-4.93, -1.34, 18.65], [-4.93, -5.5, 18.65], [-6.58, -3.42, 19.99], [-3.29, 0.0, 20.73], [-6.58, -3.42, 22.07], [-1.64, 0.0, 22.07], [-4.93, -4.76, 22.07], [-4.93, -2.08, 22.07], [-3.29, 0.0, 23.41], [-6.58, -3.42, 24.14], [-3.29, 0.0, 25.49], [-4.93, -3.42, 25.49], [-4.93, -1.34, 25.49], [-4.93, -5.5, 25.49], [-6.58, -3.42, 26.83], [0.0, 0.0, 7.05], [-3.29, -3.42, 8.39], [-4.93, 0.0, 8.39], [-8.22, -4.76, 8.39], [-1.64, -2.08, 8.39], [0.0, 0.0, 9.73], [-3.29, -3.42, 10.47], [0.0, 0.0, 11.81], [-8.22, -3.42, 11.81], [-1.64, -1.34, 11.81], [-8.22, -5.5, 11.81], [-3.29, -3.42, 13.15], [0.0, 0.0, 13.89], [-3.29, -3.42, 15.23], [-4.93, 0.0, 15.23], [-8.22, -4.76, 15.23], [-1.64, -2.08, 15.23], [0.0, 0.0, 16.57], [-3.29, -3.42, 17.31], [0.0, 0.0, 18.65], [-8.22, -3.42, 18.65], [-1.64, -1.34, 18.65], [-8.22, -5.5, 18.65], [-3.29, -3.42, 19.99], [0.0, 0.0, 20.73], [-3.29, -3.42, 22.07], [-4.93, 0.0, 22.07], [-8.22, -4.76, 22.07], [-1.64, -2.08, 22.07], [0.0, 0.0, 23.41], [-3.29, -3.42, 24.14], [0.0, 0.0, 25.49], [-8.22, -3.42, 25.49], [-1.64, -1.34, 25.49], [-8.22, -5.5, 25.49], [-3.29, -3.42, 26.83], [-5.13, -5.21, 39.03], [-6.34, -2.68, 38.63], [-3.95, -3.02, 38.57], [-4.55, -0.55, 38.05], [-0.59, -0.43, 38.38], [-7.13, -4.81, 37.67], [-2.92, -5.1, 37.45], [-2.06, -2.43, 37.12], [-5.57, -6.53, 36.64], [-5.17, -3.7, 36.31], [-6.35, -1.07, 35.98], [-3.89, -1.33, 35.66], [-7.85, -5.64, 35.18], [-3.82, -5.65, 35.19], [-7.14, -3.03, 34.72], [-2.98, -3.36, 34.52], [-1.87, -0.76, 34.01], [-5.6, -4.7, 33.71], [-5.18, -1.81, 33.39], [-2.99, -6.01, 32.87], [-7.14, -6.35, 32.67], [-7.84, -3.74, 32.24], [-3.84, -3.76, 32.23], [-0.59, -1.19, 31.74], [-3.03, -1.53, 31.5], [-5.16, -5.74, 31.01], [-5.59, -2.81, 30.76], [-5.17, -0.0, 30.38], [-2.9, -4.26, 29.97], [-7.09, -4.59, 29.76], [-1.28, -1.89, 29.37], [-3.78, -2.02, 29.12], [-3.9, -6.29, 28.76], [-6.34, -6.63, 28.43], [-5.08, -4.11, 28.38], [-5.68, -1.06, 27.85]], "relaxed_positions_A": [[-3.29, 0.0, 7.05], [-6.58, -3.42, 8.39], [-1.64, 0.0, 8.39], [-4.93, -4.76, 8.39], [-4.93, -2.08, 8.39], [-3.29, 0.0, 9.73], [-6.58, -3.42, 10.47], [-3.29, 0.0, 11.81], [-4.93, -3.42, 11.81], [-4.93, -1.34, 11.81], [-4.93, -5.5, 11.81], [-6.58, -3.42, 13.15], [-3.29, 0.0, 13.89], [-6.58, -3.42, 15.23], [-1.64, 0.0, 15.23], [-4.93, -4.76, 15.23], [-4.93, -2.08, 15.23], [-3.29, 0.0, 16.57], [-6.58, -3.42, 17.31], [-3.29, 0.0, 18.65], [-4.93, -3.42, 18.65], [-4.93, -1.34, 18.65], [-4.93, -5.5, 18.65], [-6.58, -3.42, 19.99], [-3.29, 0.0, 20.73], [-6.59, -3.42, 22.04], [-1.65, 0.0, 22.1], [-4.94, -4.76, 22.08], [-4.93, -2.08, 22.08], [-3.29, -0.0, 23.48], [-6.65, -3.43, 24.08], [-3.29, -0.02, 25.64], [-4.92, -3.45, 25.27], [-4.92, -1.34, 25.39], [-4.95, -5.55, 25.43], [-6.51, -3.39, 26.64], [0.0, 0.0, 7.05], [-3.29, -3.42, 8.39], [-4.93, 0.0, 8.39], [-8.22, -4.76, 8.39], [-1.64, -2.08, 8.39], [0.0, 0.0, 9.73], [-3.29, -3.42, 10.47], [0.0, 0.0, 11.81], [-8.22, -3.42, 11.81], [-1.64, -1.34, 11.81], [-8.22, -5.5, 11.81], [-3.29, -3.42, 13.15], [0.0, 0.0, 13.89], [-3.29, -3.42, 15.23], [-4.93, 0.0, 15.23], [-8.22, -4.76, 15.23], [-1.64, -2.08, 15.23], [0.0, 0.0, 16.57], [-3.29, -3.42, 17.31], [0.0, 0.0, 18.65], [-8.22, -3.42, 18.65], [-1.64, -1.34, 18.65], [-8.22, -5.5, 18.65], [-3.29, -3.42, 19.99], [0.0, 0.0, 20.73], [-3.28, -3.42, 22.03], [-4.92, -0.0, 22.1], [-8.22, -4.78, 22.02], [-1.64, -2.06, 22.03], [-0.0, 0.01, 23.46], [-3.21, -3.44, 24.06], [-0.0, 0.0, 25.54], [-8.23, -3.43, 25.53], [-1.65, -1.31, 25.53], [-8.21, -5.56, 25.56], [-3.36, -3.52, 26.63], [-5.12, -5.17, 39.07], [-6.34, -2.64, 38.68], [-3.94, -2.98, 38.61], [-4.55, -0.51, 38.1], [-0.59, -0.39, 38.42], [-7.13, -4.77, 37.71], [-2.91, -5.06, 37.49], [-2.06, -2.39, 37.17], [-5.57, -6.49, 36.69], [-5.17, -3.66, 36.36], [-6.34, -1.03, 36.02], [-3.89, -1.29, 35.7], [-7.84, -5.6, 35.22], [-3.82, -5.61, 35.23], [-7.14, -2.99, 34.76], [-2.98, -3.32, 34.56], [-1.87, -0.72, 34.05], [-5.59, -4.66, 33.75], [-5.17, -1.77, 33.43], [-2.99, -5.98, 32.9], [-7.14, -6.33, 32.73], [-7.83, -3.72, 32.26], [-3.84, -3.71, 32.27], [-0.58, -1.16, 31.77], [-3.01, -1.48, 31.52], [-5.19, -5.68, 31.09], [-5.57, -2.76, 30.78], [-5.17, 0.04, 30.45], [-2.94, -4.26, 30.0], [-7.12, -4.54, 29.82], [-1.27, -1.96, 29.36], [-3.74, -2.07, 29.1], [-3.89, -6.3, 28.84], [-6.31, -6.65, 28.63], [-5.16, -4.09, 28.4], [-5.68, -1.12, 27.96]], "largest_force_eV_per_A": 0.076}, "run_times": ["structure search with the learned potential PET-MAD and D3 (108 atoms): 229 s on 16 vCPUs (AMD EPYC).", "r²SCAN+rVV10 potentials and edges of a bulk crystal in our DFT code (6 atoms): 6 s on 16 vCPUs (AMD EPYC).", "HSE06 band edges of a bulk crystal in our DFT code (6 atoms): 20 s on 16 vCPUs (Intel Xeon).", "r²SCAN+rVV10 relaxation of a slab in our DFT code, 9 runs (36 to 108 atoms): 64 to 4,086 s each on 16 vCPUs (Intel Xeon).", "r²SCAN+rVV10 single point of a slab in our DFT code, 3 runs (108 atoms): 732 to 889 s each on 60 vCPUs (Intel Xeon).", "r²SCAN+rVV10 single point of a slab in our DFT code, 4 runs (36 to 72 atoms): 65 to 797 s each on 16 vCPUs (Intel Xeon)."]}